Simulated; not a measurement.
{"formula": "Ba3Lu2IrO9", "space_group": "P-3m1", "property": "effective masses", "method": {"name": "r²SCAN without spin–orbit coupling or phonons, as the bare bands' conductivity masses, averaged over each edge's carriers at 300 K", "program": "The DFT code and BoltzTraP2 26.3.1", "known_error": "We have no test on magnets or on bands as narrow as its holes', whose masses depend strongly on the functional, and whose real carriers often hop as small polarons."}, "notes": ["A carrier's mass is the harmonic mean over directions.", "The distance to the next band is the least at one k-point, among the states within 0.1 eV of the edge.", "The masses are averaged over magnetic domains.", "Spin–orbit coupling on its heavy atoms can change the masses markedly.", "r²SCAN puts lutetium's filled 4f level too high, so it may form the valence top here or mix into it, where a real crystal's doesn't.", "The moments are held in their order, which a real crystal may have lost at 300 K. Another order, even of nearly the same energy, can halve or double a heavy mass.", "Values are capped at 50 mₑ. A heavier mass is only rough, and the interpolation's noise can make it far too light.", "The remaining notes are on the crystal's structure and ground state.", "With spin–orbit coupling a gap in r²SCAN is usually too narrow, so it needn't be nearer the real one than the gap without.", "The magnetic orders were compared without spin–orbit coupling, which is strong on Ir, and can change which is lowest.", "r²SCAN can choose the wrong magnetic order, or give one to a crystal that really has none."], "caution": "Some of these results are doubtful; see the notes after them.", "structure": {"cell": {"a": 5.952, "c": 7.264}, "sites": [["Ba", "1a", 0, 0, 0], ["Ba", "2d", "1/3", "2/3", 0.3217], ["Lu", "2d", "1/3", "2/3", 0.8326], ["Ir", "1b", 0, 0, 0.5], ["O", "3e", 0.5, 0, 0], ["O", "6i", 0.1545, 0.8455, 0.6517]], "relaxed_in": "r²SCAN", "starting_structure": "a guess, made by putting other elements into another crystal's structure, and relaxing or resizing it with learned potentials"}, "values": {"electron_mass_mₑ": 2.4, "electron_masses_by_direction_mₑ": {"in the ab plane": 1.6, "along c": "over 50"}, "electron_density_of_states_mass_mₑ": 5.6, "effective_density_of_conduction_states_at_300_K_per_cm3": 3.3e+20, "distance_to_the_next_conduction_band_of_its_spin_eV": 0.07, "hole_mass_mₑ": 3.1, "hole_masses_by_direction_mₑ": {"in the ab plane": 2.7, "along c": 4.5}, "hole_density_of_states_mass_mₑ": 7.1, "effective_density_of_valence_states_at_300_K_per_cm3": 4.8e+20, "distance_to_the_next_valence_band_of_its_spin_eV": 0.0}, "ground_state": {"method": "r²SCAN", "program": "dft", "energy_above_hull_meV_per_atom": 0, "magnetic_order": "antiferromagnetic"}, "notes_on_the_results": {"notes": ["Electrons: 1.63 mₑ in the ab plane and 110 along c, with a harmonic mean of 2.43. Their density-of-states mass, with all bands and valleys, is 5.59 mₑ. At the edge's own wavevector, the next band of its spin lies 0.31 eV higher. Among the states within 0.1 eV of the edge, that vertical distance falls to about 0.07 eV.", "Two bands of one spin meet at the valence top, to within 5 meV.", "The gap of these bands, 0.80 eV, is well under HSE06's, 1.82, so their edges may be other states than the real ones, or have other shapes.", "The magnetic cell is twice as large as the crystal's primitive cell. That folds the bands, so the next band can be the same one, brought from another wavevector.", "The remaining notes are on the crystal's structure and ground state.", "The ground state's band edges weren't searched for again with spin–orbit coupling, so its gap with that may be too wide.", "Without a U, the gap in r²SCAN of a compound with moments on an open d shell can be several times too narrow."]}, "run_times": {"this_property": ["r²SCAN single point with band energies, 8 runs (30 atoms, 90 k-points, spin-polarised): from 19 s (bands at 1 k-point) to 2.6 min (bands at 269 k-points) on 16 vCPUs, summing to 11 min.", "BoltzTraP2, band interpolation and Boltzmann transport (30 atoms, 24 bands, 533 irreducible k-points): 9 s on 4 vCPUs (AMD EPYC).", "Together these used 2.9 vCPU-hours."]}}